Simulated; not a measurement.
{"series": "Thermal ALD on Ru(0001) from Ru(dmpd)2", "what_changes": "the co-reactant", "about": "These values are gathered from the members' own records, and the series may have further members that aren't given here. A pair of members is compared in the methods that have both. The methods disagree on it if two put it in opposite orders, each by more than any stated margin, and it's otherwise too close to tell if one is within that margin. Signs are counted likewise. A percentage is null where the mean size is within the margin. Agreement between methods doesn't show that they're right.", "quantities": [{"quantity": "the lowest temperature at which the film grows, limited or not, in K", "methods_and_checks": ["Our own mean-field simulations of thermal ALD on one face of the film, every 25 °C from 50 to 650 °C, with rate constants from plane-wave DFT: rev-vdW-DF2's structures and vibrations, and each functional's single points. Doses are 10 Pa of the precursor for 2 s and 100 Pa of each co-reactant for 10 s. optB88-vdW is close kin to rev-vdW-DF2, and RPBE has no dispersion, which can give a molecule a false barrier to landing. The model has only the film's own surface and buries free carbon only where a quantity says so, so it can miss the decomposition that ends a real window. It assumes that by-products never return, so that an uphill cycle can run, that a dose of Si or B limits itself, and that just one layer of a compound film can react in a cycle, and mixes freely. It also assumes that H and a co-reactant's own species don't crowd the precursor's, though in DFT's layers they do. Many windows rest on that, so a note gives rev-vdW-DF2's value with shared crowding where it differs. Each cycle has its own list of steps, whose choice can change a carbon-bearing precursor's growth hundreds of times, and decide whether there is any. A full layer can jam, since a step's products need their whole size in it, which can give a false lack of growth. Growth can be very sensitive to those sizes: making one residue 7% smaller cut one cycle's a hundredfold, and giving fragments that differ only in H their own sizes, in place of one, moved some onsets by over 200 K, in several functionals alike. Growth counts as the film's where it's near its composition, the precursor doesn't go on depositing with its residues, and no one foreign solid stays favoured, with over one atom a nm² of its foreign elements on the face, through all the doses (in unlimited growth, the precursor's) of the last cycle, or of most of the last ones where they swing. One usually is after some dose, so a real film may be impure. Growth doesn't count as self-limited where a longer dose of the precursor, or of a co-reactant with Al or Zn, was found to raise the deposit steeply, to several layers. All four functionals put every checked deposition from a halide, a carbonyl or RuO4 too far uphill, by about half of its enthalpy's mean size, so a lack of growth, or etching, may be false even where they agree. This model missed our pass mark against published processes (70% of each outcome right, and temperatures within 50 K, better than guessing their median and 75% in order). So did an earlier version, whose cases guided its changes. It ran at its own doses, on flat faces, and is fitted to no case, but wasn't built blind to any. Growth counted, self-limited or not, at any temperature that the paper tried, unless one foreign solid stayed favoured. The figures are rev-vdW-DF2's. Its new cases are too few for a pass. Of 6 processes that grew the metal, it grew it in 3, but all of those are just old cases with one more dose. In 6 that grew an oxide or a nitride, it grew no metal, but nothing else either. For 7 precursors, its temperatures of decomposition were a mean 219 K from the published ones (42% of the absolute temperature; +162 K with its sign), or 120 K (23%; +40 K) if their carbon can become graphite, against 85 K for guessing their median. Many of the published ones are only upper bounds, and one is disputed. On the old cases, which are no test of the changes, it grew the metal in 19 of the 24 that did (RPBE in 4, and rev-vdW-DF2 in 2 if every adsorbate crowds every other), and wrongly in 3 of the 11 that didn't. It was off by 78 K (16%; +58 K) in 18 lowest reported temperatures of growth, against 47 K for guessing, and by 267 K (50%; +255 K) in 8 of decomposition, or 126 K (24%; +37 K) with graphite, against 86 K. Temperatures outside 50 to 650 °C count as those ends, and without graphite 9 of the 15 precursors didn't decompose below 650 °C. Most of the processes that grew the metal burn the ligands of Ru, Rh or Ir, and none confirms the model's growth from a chloride, or of a silicide or an aluminide. The model also missed our pass mark on published processes for Co, Cu, Ni, Pt, W and four nitrides, with no silicide or aluminide among them. They were listed beforehand, but the model was then changed after runs on closely related cycles, and a few weren't calculated. In rev-vdW-DF2 it grew the metal in 13 of 15 that did (7 if every adsorbate crowds every other, and 4 in RPBE), though two of those were only a Cu precursor's own decomposition. The count stayed at 13 until more of nitrogen's steps were added, which made it 14, but that came after these results had been seen, so the gain is no test. It grew the metal in just 2 of 12 more that had been set aside as poorer tests. It grew a conducting nitride in 2 of 10 that did, and only from 450 °C. Of 28 that gave an oxide, another nitride or nothing, it wrongly grew the conductor in 11 (4 with that crowding), and nothing in 14. With O₂ or O₃ as the only co-reactant, all 12 processes of Co, Cu, Ni and W really gave oxides, but it gave the metal in 7. It was off by a mean 122 K (23% of the absolute temperature; +89 K with its sign) in 11 lowest reported temperatures of growth, most of all on the nitrides, against 79 K for guessing their median. In 11 temperatures of decomposition, many only bounds and none on Cu or Ni, it was off by 264 K (51%; +264 K), or 135 K (26%; +84 K) with graphite, against 66 K. Those figures count as 650 °C the 2 that didn't grow below that, and the 7 that didn't decompose (1 with graphite)."], "members": [{"member": "(CH3)2NNH2", "note": "None up to 923 K in rev-vdW-DF2, r²SCAN+rVV10, optB88-vdW and RPBE. With shared crowding, 698 K. The cycles already deposit from 673 K in rev-vdW-DF2 (solid C), 723 K in r²SCAN+rVV10 (solid C) and 573 K in optB88-vdW (solid C), and only the favouring of that solid keeps this from counting. How much of it would form wasn't calculated. The precursor's carbon has no sink in the model's main runs, so any that stays shuts the face, and limits the growth by assumption. A lack of deposition by the precursor alone, or a window's upper end, is therefore no sign that it's stable. In the other limit, if its carbon can also become graphite with no barrier, which may be too easy, the precursor alone first goes on depositing at 200 °C in rev-vdW-DF2. Only bare C atoms and chains become graphite, so any other fragments can jam the face, and delay that by over 100 K."}, {"member": "(CH3)3CNH2", "note": "None up to 923 K in rev-vdW-DF2, r²SCAN+rVV10, optB88-vdW and RPBE. The precursor's carbon has no sink in the model's main runs, so any that stays shuts the face, and limits the growth by assumption. A lack of deposition by the precursor alone, or a window's upper end, is therefore no sign that it's stable. In the other limit, if its carbon can also become graphite with no barrier, which may be too easy, the precursor alone first goes on depositing at 200 °C in rev-vdW-DF2. Only bare C atoms and chains become graphite, so any other fragments can jam the face, and delay that by over 100 K."}, {"member": "CH3CH(CH3)OH", "note": "None up to 923 K in rev-vdW-DF2, r²SCAN+rVV10, optB88-vdW and RPBE. The precursor's carbon has no sink in the model's main runs, so any that stays shuts the face, and limits the growth by assumption. A lack of deposition by the precursor alone, or a window's upper end, is therefore no sign that it's stable. In the other limit, if its carbon can also become graphite with no barrier, which may be too easy, the precursor alone first goes on depositing at 200 °C in rev-vdW-DF2. Only bare C atoms and chains become graphite, so any other fragments can jam the face, and delay that by over 100 K."}, {"member": "CH3CH2I and then H2", "note": "None up to 923 K in rev-vdW-DF2, optB88-vdW and RPBE. With shared crowding, 723 K. The cycles already deposit from 473 K in rev-vdW-DF2 (solid C), 498 K in r²SCAN+rVV10 (solid C) and 448 K in optB88-vdW (solid C), and only the favouring of that solid keeps this from counting. How much of it would form wasn't calculated. The precursor's carbon has no sink in the model's main runs, so any that stays shuts the face, and limits the growth by assumption. A lack of deposition by the precursor alone, or a window's upper end, is therefore no sign that it's stable. In the other limit, if its carbon can also become graphite with no barrier, which may be too easy, the precursor alone first goes on depositing at 200 °C in rev-vdW-DF2. Only bare C atoms and chains become graphite, so any other fragments can jam the face, and delay that by over 100 K.", "r²SCAN+rVV10": 573.0}, {"member": "CH3CH2OH", "note": "None up to 923 K in rev-vdW-DF2, r²SCAN+rVV10, optB88-vdW and RPBE. The precursor's carbon has no sink in the model's main runs, so any that stays shuts the face, and limits the growth by assumption. A lack of deposition by the precursor alone, or a window's upper end, is therefore no sign that it's stable. In the other limit, if its carbon can also become graphite with no barrier, which may be too easy, the precursor alone first goes on depositing at 200 °C in rev-vdW-DF2. Only bare C atoms and chains become graphite, so any other fragments can jam the face, and delay that by over 100 K."}, {"member": "CH3OH", "note": "None up to 923 K in rev-vdW-DF2, r²SCAN+rVV10, optB88-vdW and RPBE. The cycles already deposit from 923 K in optB88-vdW (solid C), and only the favouring of that solid keeps this from counting. How much of it would form wasn't calculated. The precursor's carbon has no sink in the model's main runs, so any that stays shuts the face, and limits the growth by assumption. A lack of deposition by the precursor alone, or a window's upper end, is therefore no sign that it's stable. In the other limit, if its carbon can also become graphite with no barrier, which may be too easy, the precursor alone first goes on depositing at 200 °C in rev-vdW-DF2. Only bare C atoms and chains become graphite, so any other fragments can jam the face, and delay that by over 100 K."}, {"member": "H2", "note": "None up to 923 K in rev-vdW-DF2, optB88-vdW and RPBE. The cycles already deposit from 473 K in rev-vdW-DF2 (solid C), 498 K in r²SCAN+rVV10 (solid C) and 448 K in optB88-vdW (solid C), and only the favouring of that solid keeps this from counting. How much of it would form wasn't calculated. The precursor's carbon has no sink in the model's main runs, so any that stays shuts the face, and limits the growth by assumption. A lack of deposition by the precursor alone, or a window's upper end, is therefore no sign that it's stable. In the other limit, if its carbon can also become graphite with no barrier, which may be too easy, the precursor alone first goes on depositing at 200 °C in rev-vdW-DF2. Only bare C atoms and chains become graphite, so any other fragments can jam the face, and delay that by over 100 K.", "r²SCAN+rVV10": 573.0}, {"member": "H2O", "note": "None up to 923 K in RPBE. With shared crowding, none. The cycles already deposit from 523 K in rev-vdW-DF2 (solid C), 548 K in r²SCAN+rVV10 (solid C) and 523 K in optB88-vdW (solid C), and only the favouring of that solid keeps this from counting. How much of it would form wasn't calculated. At 350 °C rev-vdW-DF2 favours solid C after Ru(dmpd)2, by 1.02 eV an atom; and RuO2 after H2O, by 0.19 eV an atom. The model keeps such atoms on top, for another dose to remove, so a real film may be less pure, or that solid. The precursor's carbon has no sink in the model's main runs, so any that stays shuts the face, and limits the growth by assumption. A lack of deposition by the precursor alone, or a window's upper end, is therefore no sign that it's stable. In the other limit, if its carbon can also become graphite with no barrier, which may be too easy, the precursor alone first goes on depositing at 200 °C in rev-vdW-DF2. Only bare C atoms and chains become graphite, so any other fragments can jam the face, and delay that by over 100 K.", "rev-vdW-DF2": 573.0, "r²SCAN+rVV10": 598.0, "optB88-vdW": 573.0}, {"member": "HCHO", "note": "None up to 923 K in rev-vdW-DF2, r²SCAN+rVV10, optB88-vdW and RPBE. The cycles already deposit from 623 K in rev-vdW-DF2 (solid C), 548 K in r²SCAN+rVV10 (solid C) and 523 K in optB88-vdW (solid C), and only the favouring of that solid keeps this from counting. How much of it would form wasn't calculated. The precursor's carbon has no sink in the model's main runs, so any that stays shuts the face, and limits the growth by assumption. A lack of deposition by the precursor alone, or a window's upper end, is therefore no sign that it's stable. In the other limit, if its carbon can also become graphite with no barrier, which may be too easy, the precursor alone first goes on depositing at 200 °C in rev-vdW-DF2. Only bare C atoms and chains become graphite, so any other fragments can jam the face, and delay that by over 100 K."}, {"member": "HCOOH", "note": "None up to 923 K in RPBE. With shared crowding, none. The cycles already deposit from 548 K in rev-vdW-DF2 (solid C), 573 K in r²SCAN+rVV10 (solid C) and 548 K in optB88-vdW (solid C), and only the favouring of that solid keeps this from counting. How much of it would form wasn't calculated. At 400 °C rev-vdW-DF2 favours solid C after Ru(dmpd)2, by 1.02 eV an atom. The model keeps such atoms on top, for another dose to remove, so a real film may be less pure, or that solid. The precursor's carbon has no sink in the model's main runs, so any that stays shuts the face, and limits the growth by assumption. A lack of deposition by the precursor alone, or a window's upper end, is therefore no sign that it's stable. In the other limit, if its carbon can also become graphite with no barrier, which may be too easy, the precursor alone first goes on depositing at 200 °C in rev-vdW-DF2. Only bare C atoms and chains become graphite, so any other fragments can jam the face, and delay that by over 100 K.", "rev-vdW-DF2": 648.0, "r²SCAN+rVV10": 673.0, "optB88-vdW": 623.0}, {"member": "HI and then H2", "note": "None up to 923 K in rev-vdW-DF2, optB88-vdW and RPBE. With shared crowding, 798 K. The cycles already deposit from 473 K in rev-vdW-DF2 (solid C), 498 K in r²SCAN+rVV10 (solid C) and 448 K in optB88-vdW (solid C), and only the favouring of that solid keeps this from counting. How much of it would form wasn't calculated. The precursor's carbon has no sink in the model's main runs, so any that stays shuts the face, and limits the growth by assumption. A lack of deposition by the precursor alone, or a window's upper end, is therefore no sign that it's stable. In the other limit, if its carbon can also become graphite with no barrier, which may be too easy, the precursor alone first goes on depositing at 200 °C in rev-vdW-DF2. Only bare C atoms and chains become graphite, so any other fragments can jam the face, and delay that by over 100 K.", "r²SCAN+rVV10": 573.0}, {"member": "N2H4", "note": "None up to 923 K in RPBE. With shared crowding, 673 K. The cycles already deposit from 548 K in rev-vdW-DF2 (solid C), 598 K in r²SCAN+rVV10 (solid C) and 548 K in optB88-vdW (solid C), and only the favouring of that solid keeps this from counting. How much of it would form wasn't calculated. At 375 °C rev-vdW-DF2 favours solid C after Ru(dmpd)2, by 1.04 eV an atom. The model keeps such atoms on top, for another dose to remove, so a real film may be less pure, or that solid. The precursor's carbon has no sink in the model's main runs, so any that stays shuts the face, and limits the growth by assumption. A lack of deposition by the precursor alone, or a window's upper end, is therefore no sign that it's stable. In the other limit, if its carbon can also become graphite with no barrier, which may be too easy, the precursor alone first goes on depositing at 200 °C in rev-vdW-DF2. Only bare C atoms and chains become graphite, so any other fragments can jam the face, and delay that by over 100 K.", "rev-vdW-DF2": 598.0, "r²SCAN+rVV10": 648.0, "optB88-vdW": 573.0}, {"member": "N2O", "note": "None up to 923 K in RPBE. With shared crowding, none. The cycles already deposit from 548 K in rev-vdW-DF2 (solid C), 598 K in r²SCAN+rVV10 (solid C) and 573 K in optB88-vdW (solid C), and only the favouring of that solid keeps this from counting. How much of it would form wasn't calculated. At 375 °C rev-vdW-DF2 favours solid C after Ru(dmpd)2, by 0.81 eV an atom; and RuO2 after N2O, by 0.05 eV an atom. The model keeps such atoms on top, for another dose to remove, so a real film may be less pure, or that solid. The precursor's carbon has no sink in the model's main runs, so any that stays shuts the face, and limits the growth by assumption. A lack of deposition by the precursor alone, or a window's upper end, is therefore no sign that it's stable. In the other limit, if its carbon can also become graphite with no barrier, which may be too easy, the precursor alone first goes on depositing at 200 °C in rev-vdW-DF2. Only bare C atoms and chains become graphite, so any other fragments can jam the face, and delay that by over 100 K.", "rev-vdW-DF2": 598.0, "r²SCAN+rVV10": 623.0, "optB88-vdW": 598.0}, {"member": "NH3", "note": "None up to 923 K in RPBE. With shared crowding, 898 K. The cycles already deposit from 623 K in rev-vdW-DF2 (solid C), 673 K in r²SCAN+rVV10 (solid C) and 623 K in optB88-vdW (solid C), and only the favouring of that solid keeps this from counting. How much of it would form wasn't calculated. At 400 °C rev-vdW-DF2 favours solid C after Ru(dmpd)2, by 1.06 eV an atom. The model keeps such atoms on top, for another dose to remove, so a real film may be less pure, or that solid. The precursor's carbon has no sink in the model's main runs, so any that stays shuts the face, and limits the growth by assumption. A lack of deposition by the precursor alone, or a window's upper end, is therefore no sign that it's stable. In the other limit, if its carbon can also become graphite with no barrier, which may be too easy, the precursor alone first goes on depositing at 200 °C in rev-vdW-DF2. Only bare C atoms and chains become graphite, so any other fragments can jam the face, and delay that by over 100 K. At 350 °C in rev-vdW-DF2; 400 °C in r²SCAN+rVV10 the cycles don't settle, but swing, and their mean is given. Such swings need the model's uniform layer, and may not be real.", "rev-vdW-DF2": 673.0, "r²SCAN+rVV10": 698.0, "optB88-vdW": 673.0}, {"member": "NH3 and then H2", "note": "None up to 923 K in RPBE. With shared crowding, 898 K. The cycles already deposit from 473 K in rev-vdW-DF2 (solid C), 498 K in r²SCAN+rVV10 (solid C) and 448 K in optB88-vdW (solid C), and only the favouring of that solid keeps this from counting. How much of it would form wasn't calculated. At 400 °C rev-vdW-DF2 favours solid C after Ru(dmpd)2, by 1.10 eV an atom. The model keeps such atoms on top, for another dose to remove, so a real film may be less pure, or that solid. The precursor's carbon has no sink in the model's main runs, so any that stays shuts the face, and limits the growth by assumption. A lack of deposition by the precursor alone, or a window's upper end, is therefore no sign that it's stable. In the other limit, if its carbon can also become graphite with no barrier, which may be too easy, the precursor alone first goes on depositing at 200 °C in rev-vdW-DF2. Only bare C atoms and chains become graphite, so any other fragments can jam the face, and delay that by over 100 K.", "rev-vdW-DF2": 673.0, "r²SCAN+rVV10": 573.0, "optB88-vdW": 673.0}, {"member": "O2", "note": "None up to 923 K in RPBE. With shared crowding, none. The cycles already deposit from 498 K in rev-vdW-DF2 (solid RuO2), 523 K in r²SCAN+rVV10 (solid RuO2) and 523 K in optB88-vdW (solid RuO2), and only the favouring of that solid keeps this from counting. How much of it would form wasn't calculated. At 350 °C rev-vdW-DF2 favours solid C after Ru(dmpd)2, by 0.81 eV an atom; and RuO2 after O2, by 0.64 eV an atom. The model keeps such atoms on top, for another dose to remove, so a real film may be less pure, or that solid. The precursor's carbon has no sink in the model's main runs, so any that stays shuts the face, and limits the growth by assumption. A lack of deposition by the precursor alone, or a window's upper end, is therefore no sign that it's stable. In the other limit, if its carbon can also become graphite with no barrier, which may be too easy, the precursor alone first goes on depositing at 200 °C in rev-vdW-DF2. Only bare C atoms and chains become graphite, so any other fragments can jam the face, and delay that by over 100 K. RuO2 leaves as fast as its vapour pressure in the model allows at 500 °C in RPBE. That rate is an upper bound, and the pressure can be several powers of ten off, so any etching, onset or end of growth there is unsure. Up to 400 °C the film is etched as RuO4 in only some functionals (350 to 400 °C in RPBE), so that may be their error.", "rev-vdW-DF2": 548.0, "r²SCAN+rVV10": 598.0, "optB88-vdW": 573.0}, {"member": "O2 and then CH3OH", "note": "None up to 923 K in RPBE. With shared crowding, none. At 325 °C rev-vdW-DF2 favours solid C after Ru(dmpd)2, by 1.10 eV an atom; and RuO2 after O2, by 0.66 eV an atom; and C after CH3OH, by 0.36 eV an atom. The model keeps such atoms on top, for another dose to remove, so a real film may be less pure, or that solid. The precursor's carbon has no sink in the model's main runs, so any that stays shuts the face, and limits the growth by assumption. A lack of deposition by the precursor alone, or a window's upper end, is therefore no sign that it's stable. In the other limit, if its carbon can also become graphite with no barrier, which may be too easy, the precursor alone first goes on depositing at 200 °C in rev-vdW-DF2. Only bare C atoms and chains become graphite, so any other fragments can jam the face, and delay that by over 100 K. RuO2 leaves as fast as its vapour pressure in the model allows at 500 °C in RPBE. That rate is an upper bound, and the pressure can be several powers of ten off, so any etching, onset or end of growth there is unsure. Up to 400 °C the film is etched as RuO4 in only some functionals (325 to 400 °C in RPBE), so that may be their error.", "rev-vdW-DF2": 498.0, "r²SCAN+rVV10": 523.0, "optB88-vdW": 523.0}, {"member": "O2 and then H2", "note": "None up to 923 K in RPBE. With shared crowding, 748 K. At 325 °C rev-vdW-DF2 favours solid C after Ru(dmpd)2, by 1.11 eV an atom; and RuO2 after O2, by 0.66 eV an atom. The model keeps such atoms on top, for another dose to remove, so a real film may be less pure, or that solid. The precursor's carbon has no sink in the model's main runs, so any that stays shuts the face, and limits the growth by assumption. A lack of deposition by the precursor alone, or a window's upper end, is therefore no sign that it's stable. In the other limit, if its carbon can also become graphite with no barrier, which may be too easy, the precursor alone first goes on depositing at 200 °C in rev-vdW-DF2. Only bare C atoms and chains become graphite, so any other fragments can jam the face, and delay that by over 100 K. RuO2 leaves as fast as its vapour pressure in the model allows at 500 °C in RPBE. That rate is an upper bound, and the pressure can be several powers of ten off, so any etching, onset or end of growth there is unsure. Up to 400 °C the film is etched as RuO4 in only some functionals (350 to 400 °C in RPBE), so that may be their error.", "rev-vdW-DF2": 498.0, "r²SCAN+rVV10": 523.0, "optB88-vdW": 498.0}, {"member": "O2 and then NH3", "note": "None up to 923 K in RPBE. With shared crowding, 848 K. The cycles already deposit from 523 K in r²SCAN+rVV10 (solid RuO2) and 498 K in optB88-vdW (solid RuO2), and only the favouring of that solid keeps this from counting. How much of it would form wasn't calculated. At 325 °C rev-vdW-DF2 favours solid C after Ru(dmpd)2, by 0.84 eV an atom; and RuO2 after O2, by 0.66 eV an atom; and RuO2 after NH3, by 0.37 eV an atom. The model keeps such atoms on top, for another dose to remove, so a real film may be less pure, or that solid. The precursor's carbon has no sink in the model's main runs, so any that stays shuts the face, and limits the growth by assumption. A lack of deposition by the precursor alone, or a window's upper end, is therefore no sign that it's stable. In the other limit, if its carbon can also become graphite with no barrier, which may be too easy, the precursor alone first goes on depositing at 200 °C in rev-vdW-DF2. Only bare C atoms and chains become graphite, so any other fragments can jam the face, and delay that by over 100 K. RuO2 leaves as fast as its vapour pressure in the model allows at 500 °C in RPBE. That rate is an upper bound, and the pressure can be several powers of ten off, so any etching, onset or end of growth there is unsure. Up to 400 °C the film is etched as RuO4 in only some functionals (350 to 400 °C in RPBE), so that may be their error.", "rev-vdW-DF2": 498.0, "r²SCAN+rVV10": 598.0, "optB88-vdW": 573.0}, {"member": "O3", "note": "None up to 923 K in RPBE. With shared crowding, none. The cycles already deposit from 498 K in rev-vdW-DF2 (solid RuO2), 523 K in r²SCAN+rVV10 (solid RuO2) and 523 K in optB88-vdW (solid RuO2), and only the favouring of that solid keeps this from counting. How much of it would form wasn't calculated. At 350 °C rev-vdW-DF2 favours solid C after Ru(dmpd)2, by 0.81 eV an atom; and RuO2 after O3, by 0.77 eV an atom. The model keeps such atoms on top, for another dose to remove, so a real film may be less pure, or that solid. The precursor's carbon has no sink in the model's main runs, so any that stays shuts the face, and limits the growth by assumption. A lack of deposition by the precursor alone, or a window's upper end, is therefore no sign that it's stable. In the other limit, if its carbon can also become graphite with no barrier, which may be too easy, the precursor alone first goes on depositing at 200 °C in rev-vdW-DF2. Only bare C atoms and chains become graphite, so any other fragments can jam the face, and delay that by over 100 K. Up to 400 °C the film is etched as RuO4 in only some functionals (350 to 400 °C in RPBE), so that may be their error.", "rev-vdW-DF2": 548.0, "r²SCAN+rVV10": 598.0, "optB88-vdW": 573.0}, {"member": "O3 and then H2", "note": "None up to 923 K in RPBE. With shared crowding, 723 K. At 325 °C rev-vdW-DF2 favours solid C after Ru(dmpd)2, by 1.11 eV an atom; and RuO2 after O3, by 0.78 eV an atom. The model keeps such atoms on top, for another dose to remove, so a real film may be less pure, or that solid. The precursor's carbon has no sink in the model's main runs, so any that stays shuts the face, and limits the growth by assumption. A lack of deposition by the precursor alone, or a window's upper end, is therefore no sign that it's stable. In the other limit, if its carbon can also become graphite with no barrier, which may be too easy, the precursor alone first goes on depositing at 200 °C in rev-vdW-DF2. Only bare C atoms and chains become graphite, so any other fragments can jam the face, and delay that by over 100 K. Up to 400 °C the film is etched as RuO4 in only some functionals (350 to 400 °C in RPBE), so that may be their error.", "rev-vdW-DF2": 498.0, "r²SCAN+rVV10": 523.0, "optB88-vdW": 498.0}, {"member": "chd", "note": "None up to 923 K in rev-vdW-DF2, r²SCAN+rVV10, optB88-vdW and RPBE. In rev-vdW-DF2, r²SCAN+rVV10 and optB88-vdW it may lie at a temperature above 673 K whose equations couldn't be integrated. The precursor's carbon has no sink in the model's main runs, so any that stays shuts the face, and limits the growth by assumption. A lack of deposition by the precursor alone, or a window's upper end, is therefore no sign that it's stable. In the other limit, if its carbon can also become graphite with no barrier, which may be too easy, the precursor alone first goes on depositing at 200 °C in rev-vdW-DF2. Only bare C atoms and chains become graphite, so any other fragments can jam the face, and delay that by over 100 K."}], "agreement": {"margin": 25.0, "all methods": {"on_each_member's_sign": {"agree": 12, "disagree": 0}, "on_each_pair's_order": {"agree": 34, "disagree": 3, "too_close_to_tell": 29}}, "rev-vdW-DF2 against r²SCAN+rVV10": {"on_each_member's_sign": {"agree": 12, "disagree": 0}, "on_each_pair's_order": {"agree": 38, "disagree": 2, "too_close_to_tell": 26}, "mean_difference": -27.1, "mean_absolute_difference_as_percent_of_the_mean_size": 7.3, "mean_absolute_difference_in_changes_between_members_as_percent_of_their_mean_size": 61.9}, "optB88-vdW against r²SCAN+rVV10": {"on_each_member's_sign": {"agree": 12, "disagree": 0}, "on_each_pair's_order": {"agree": 37, "disagree": 3, "too_close_to_tell": 26}, "mean_difference": -18.8, "mean_absolute_difference_as_percent_of_the_mean_size": 5.9, "mean_absolute_difference_in_changes_between_members_as_percent_of_their_mean_size": 54.0}}}, {"quantity": "the width of the film's window of self-limited growth up to 400 °C, in K (25 for each temperature in it)", "methods_and_checks": ["Our own mean-field simulations of thermal ALD on one face of the film, every 25 °C from 50 to 650 °C, with rate constants from plane-wave DFT: rev-vdW-DF2's structures and vibrations, and each functional's single points. Doses are 10 Pa of the precursor for 2 s and 100 Pa of each co-reactant for 10 s. optB88-vdW is close kin to rev-vdW-DF2, and RPBE has no dispersion, which can give a molecule a false barrier to landing. The model has only the film's own surface and buries free carbon only where a quantity says so, so it can miss the decomposition that ends a real window. It assumes that by-products never return, so that an uphill cycle can run, that a dose of Si or B limits itself, and that just one layer of a compound film can react in a cycle, and mixes freely. It also assumes that H and a co-reactant's own species don't crowd the precursor's, though in DFT's layers they do. Many windows rest on that, so a note gives rev-vdW-DF2's value with shared crowding where it differs. Each cycle has its own list of steps, whose choice can change a carbon-bearing precursor's growth hundreds of times, and decide whether there is any. A full layer can jam, since a step's products need their whole size in it, which can give a false lack of growth. Growth can be very sensitive to those sizes: making one residue 7% smaller cut one cycle's a hundredfold, and giving fragments that differ only in H their own sizes, in place of one, moved some onsets by over 200 K, in several functionals alike. Growth counts as the film's where it's near its composition, the precursor doesn't go on depositing with its residues, and no one foreign solid stays favoured, with over one atom a nm² of its foreign elements on the face, through all the doses (in unlimited growth, the precursor's) of the last cycle, or of most of the last ones where they swing. One usually is after some dose, so a real film may be impure. Growth doesn't count as self-limited where a longer dose of the precursor, or of a co-reactant with Al or Zn, was found to raise the deposit steeply, to several layers. All four functionals put every checked deposition from a halide, a carbonyl or RuO4 too far uphill, by about half of its enthalpy's mean size, so a lack of growth, or etching, may be false even where they agree. This model missed our pass mark against published processes (70% of each outcome right, and temperatures within 50 K, better than guessing their median and 75% in order). So did an earlier version, whose cases guided its changes. It ran at its own doses, on flat faces, and is fitted to no case, but wasn't built blind to any. Growth counted, self-limited or not, at any temperature that the paper tried, unless one foreign solid stayed favoured. The figures are rev-vdW-DF2's. Its new cases are too few for a pass. Of 6 processes that grew the metal, it grew it in 3, but all of those are just old cases with one more dose. In 6 that grew an oxide or a nitride, it grew no metal, but nothing else either. For 7 precursors, its temperatures of decomposition were a mean 219 K from the published ones (42% of the absolute temperature; +162 K with its sign), or 120 K (23%; +40 K) if their carbon can become graphite, against 85 K for guessing their median. Many of the published ones are only upper bounds, and one is disputed. On the old cases, which are no test of the changes, it grew the metal in 19 of the 24 that did (RPBE in 4, and rev-vdW-DF2 in 2 if every adsorbate crowds every other), and wrongly in 3 of the 11 that didn't. It was off by 78 K (16%; +58 K) in 18 lowest reported temperatures of growth, against 47 K for guessing, and by 267 K (50%; +255 K) in 8 of decomposition, or 126 K (24%; +37 K) with graphite, against 86 K. Temperatures outside 50 to 650 °C count as those ends, and without graphite 9 of the 15 precursors didn't decompose below 650 °C. Most of the processes that grew the metal burn the ligands of Ru, Rh or Ir, and none confirms the model's growth from a chloride, or of a silicide or an aluminide. The model also missed our pass mark on published processes for Co, Cu, Ni, Pt, W and four nitrides, with no silicide or aluminide among them. They were listed beforehand, but the model was then changed after runs on closely related cycles, and a few weren't calculated. In rev-vdW-DF2 it grew the metal in 13 of 15 that did (7 if every adsorbate crowds every other, and 4 in RPBE), though two of those were only a Cu precursor's own decomposition. The count stayed at 13 until more of nitrogen's steps were added, which made it 14, but that came after these results had been seen, so the gain is no test. It grew the metal in just 2 of 12 more that had been set aside as poorer tests. It grew a conducting nitride in 2 of 10 that did, and only from 450 °C. Of 28 that gave an oxide, another nitride or nothing, it wrongly grew the conductor in 11 (4 with that crowding), and nothing in 14. With O₂ or O₃ as the only co-reactant, all 12 processes of Co, Cu, Ni and W really gave oxides, but it gave the metal in 7. It was off by a mean 122 K (23% of the absolute temperature; +89 K with its sign) in 11 lowest reported temperatures of growth, most of all on the nitrides, against 79 K for guessing their median. In 11 temperatures of decomposition, many only bounds and none on Cu or Ni, it was off by 264 K (51%; +264 K), or 135 K (26%; +84 K) with graphite, against 66 K. Those figures count as 650 °C the 2 that didn't grow below that, and the 7 that didn't decompose (1 with graphite)."], "members": [{"member": "(CH3)2NNH2", "note": "The precursor's carbon has no sink in the model's main runs, so any that stays shuts the face, and limits the growth by assumption. A lack of deposition by the precursor alone, or a window's upper end, is therefore no sign that it's stable. In the other limit, if its carbon can also become graphite with no barrier, which may be too easy, the precursor alone first goes on depositing at 200 °C in rev-vdW-DF2. Only bare C atoms and chains become graphite, so any other fragments can jam the face, and delay that by over 100 K.", "rev-vdW-DF2": 0.0, "r²SCAN+rVV10": 0.0, "optB88-vdW": 0.0, "RPBE": 0.0}, {"member": "(CH3)3CNH2", "note": "The precursor's carbon has no sink in the model's main runs, so any that stays shuts the face, and limits the growth by assumption. A lack of deposition by the precursor alone, or a window's upper end, is therefore no sign that it's stable. In the other limit, if its carbon can also become graphite with no barrier, which may be too easy, the precursor alone first goes on depositing at 200 °C in rev-vdW-DF2. Only bare C atoms and chains become graphite, so any other fragments can jam the face, and delay that by over 100 K.", "rev-vdW-DF2": 0.0, "r²SCAN+rVV10": 0.0, "optB88-vdW": 0.0, "RPBE": 0.0}, {"member": "CH3CH(CH3)OH", "note": "The precursor's carbon has no sink in the model's main runs, so any that stays shuts the face, and limits the growth by assumption. A lack of deposition by the precursor alone, or a window's upper end, is therefore no sign that it's stable. In the other limit, if its carbon can also become graphite with no barrier, which may be too easy, the precursor alone first goes on depositing at 200 °C in rev-vdW-DF2. Only bare C atoms and chains become graphite, so any other fragments can jam the face, and delay that by over 100 K.", "rev-vdW-DF2": 0.0, "r²SCAN+rVV10": 0.0, "optB88-vdW": 0.0, "RPBE": 0.0}, {"member": "CH3CH2I and then H2", "note": "The precursor's carbon has no sink in the model's main runs, so any that stays shuts the face, and limits the growth by assumption. A lack of deposition by the precursor alone, or a window's upper end, is therefore no sign that it's stable. In the other limit, if its carbon can also become graphite with no barrier, which may be too easy, the precursor alone first goes on depositing at 200 °C in rev-vdW-DF2. Only bare C atoms and chains become graphite, so any other fragments can jam the face, and delay that by over 100 K.", "rev-vdW-DF2": 0.0, "r²SCAN+rVV10": 125.0, "optB88-vdW": 0.0, "RPBE": 0.0}, {"member": "CH3CH2OH", "note": "The precursor's carbon has no sink in the model's main runs, so any that stays shuts the face, and limits the growth by assumption. A lack of deposition by the precursor alone, or a window's upper end, is therefore no sign that it's stable. In the other limit, if its carbon can also become graphite with no barrier, which may be too easy, the precursor alone first goes on depositing at 200 °C in rev-vdW-DF2. Only bare C atoms and chains become graphite, so any other fragments can jam the face, and delay that by over 100 K.", "rev-vdW-DF2": 0.0, "r²SCAN+rVV10": 0.0, "optB88-vdW": 0.0, "RPBE": 0.0}, {"member": "CH3OH", "note": "The precursor's carbon has no sink in the model's main runs, so any that stays shuts the face, and limits the growth by assumption. A lack of deposition by the precursor alone, or a window's upper end, is therefore no sign that it's stable. In the other limit, if its carbon can also become graphite with no barrier, which may be too easy, the precursor alone first goes on depositing at 200 °C in rev-vdW-DF2. Only bare C atoms and chains become graphite, so any other fragments can jam the face, and delay that by over 100 K.", "rev-vdW-DF2": 0.0, "r²SCAN+rVV10": 0.0, "optB88-vdW": 0.0, "RPBE": 0.0}, {"member": "H2", "note": "The precursor's carbon has no sink in the model's main runs, so any that stays shuts the face, and limits the growth by assumption. A lack of deposition by the precursor alone, or a window's upper end, is therefore no sign that it's stable. In the other limit, if its carbon can also become graphite with no barrier, which may be too easy, the precursor alone first goes on depositing at 200 °C in rev-vdW-DF2. Only bare C atoms and chains become graphite, so any other fragments can jam the face, and delay that by over 100 K.", "rev-vdW-DF2": 0.0, "r²SCAN+rVV10": 125.0, "optB88-vdW": 0.0, "RPBE": 0.0}, {"member": "H2O", "note": "With shared crowding, 0 K. The precursor's own deposition leaves 0 K of rev-vdW-DF2's window if its carbon can also become graphite with no barrier. At 350 °C rev-vdW-DF2 favours solid C after Ru(dmpd)2, by 1.02 eV an atom; and RuO2 after H2O, by 0.19 eV an atom. The model keeps such atoms on top, for another dose to remove, so a real film may be less pure, or that solid. The precursor's carbon has no sink in the model's main runs, so any that stays shuts the face, and limits the growth by assumption. A lack of deposition by the precursor alone, or a window's upper end, is therefore no sign that it's stable. In the other limit, if its carbon can also become graphite with no barrier, which may be too easy, the precursor alone first goes on depositing at 200 °C in rev-vdW-DF2. Only bare C atoms and chains become graphite, so any other fragments can jam the face, and delay that by over 100 K.", "rev-vdW-DF2": 125.0, "r²SCAN+rVV10": 100.0, "optB88-vdW": 125.0, "RPBE": 0.0}, {"member": "HCHO", "note": "The precursor's carbon has no sink in the model's main runs, so any that stays shuts the face, and limits the growth by assumption. A lack of deposition by the precursor alone, or a window's upper end, is therefore no sign that it's stable. In the other limit, if its carbon can also become graphite with no barrier, which may be too easy, the precursor alone first goes on depositing at 200 °C in rev-vdW-DF2. Only bare C atoms and chains become graphite, so any other fragments can jam the face, and delay that by over 100 K.", "rev-vdW-DF2": 0.0, "r²SCAN+rVV10": 0.0, "optB88-vdW": 0.0, "RPBE": 0.0}, {"member": "HCOOH", "note": "With shared crowding, 0 K. The precursor's own deposition leaves 0 K of rev-vdW-DF2's window if its carbon can also become graphite with no barrier. At 400 °C rev-vdW-DF2 favours solid C after Ru(dmpd)2, by 1.02 eV an atom. The model keeps such atoms on top, for another dose to remove, so a real film may be less pure, or that solid. The precursor's carbon has no sink in the model's main runs, so any that stays shuts the face, and limits the growth by assumption. A lack of deposition by the precursor alone, or a window's upper end, is therefore no sign that it's stable. In the other limit, if its carbon can also become graphite with no barrier, which may be too easy, the precursor alone first goes on depositing at 200 °C in rev-vdW-DF2. Only bare C atoms and chains become graphite, so any other fragments can jam the face, and delay that by over 100 K.", "rev-vdW-DF2": 50.0, "r²SCAN+rVV10": 25.0, "optB88-vdW": 75.0, "RPBE": 0.0}, {"member": "HI and then H2", "note": "The precursor's carbon has no sink in the model's main runs, so any that stays shuts the face, and limits the growth by assumption. A lack of deposition by the precursor alone, or a window's upper end, is therefore no sign that it's stable. In the other limit, if its carbon can also become graphite with no barrier, which may be too easy, the precursor alone first goes on depositing at 200 °C in rev-vdW-DF2. Only bare C atoms and chains become graphite, so any other fragments can jam the face, and delay that by over 100 K.", "rev-vdW-DF2": 0.0, "r²SCAN+rVV10": 125.0, "optB88-vdW": 0.0, "RPBE": 0.0}, {"member": "N2H4", "note": "With shared crowding, 25 K. The precursor's own deposition leaves 0 K of rev-vdW-DF2's window if its carbon can also become graphite with no barrier. At 375 °C rev-vdW-DF2 favours solid C after Ru(dmpd)2, by 1.04 eV an atom. The model keeps such atoms on top, for another dose to remove, so a real film may be less pure, or that solid. The precursor's carbon has no sink in the model's main runs, so any that stays shuts the face, and limits the growth by assumption. A lack of deposition by the precursor alone, or a window's upper end, is therefore no sign that it's stable. In the other limit, if its carbon can also become graphite with no barrier, which may be too easy, the precursor alone first goes on depositing at 200 °C in rev-vdW-DF2. Only bare C atoms and chains become graphite, so any other fragments can jam the face, and delay that by over 100 K.", "rev-vdW-DF2": 100.0, "r²SCAN+rVV10": 50.0, "optB88-vdW": 125.0, "RPBE": 0.0}, {"member": "N2O", "note": "With shared crowding, 0 K. The precursor's own deposition leaves 0 K of rev-vdW-DF2's window if its carbon can also become graphite with no barrier. At 375 °C rev-vdW-DF2 favours solid C after Ru(dmpd)2, by 0.81 eV an atom; and RuO2 after N2O, by 0.05 eV an atom. The model keeps such atoms on top, for another dose to remove, so a real film may be less pure, or that solid. The precursor's carbon has no sink in the model's main runs, so any that stays shuts the face, and limits the growth by assumption. A lack of deposition by the precursor alone, or a window's upper end, is therefore no sign that it's stable. In the other limit, if its carbon can also become graphite with no barrier, which may be too easy, the precursor alone first goes on depositing at 200 °C in rev-vdW-DF2. Only bare C atoms and chains become graphite, so any other fragments can jam the face, and delay that by over 100 K.", "rev-vdW-DF2": 100.0, "r²SCAN+rVV10": 75.0, "optB88-vdW": 100.0, "RPBE": 0.0}, {"member": "NH3", "note": "With shared crowding, 0 K. The precursor's own deposition leaves 0 K of rev-vdW-DF2's window if its carbon can also become graphite with no barrier. At 400 °C rev-vdW-DF2 favours solid C after Ru(dmpd)2, by 1.06 eV an atom. The model keeps such atoms on top, for another dose to remove, so a real film may be less pure, or that solid. The precursor's carbon has no sink in the model's main runs, so any that stays shuts the face, and limits the growth by assumption. A lack of deposition by the precursor alone, or a window's upper end, is therefore no sign that it's stable. In the other limit, if its carbon can also become graphite with no barrier, which may be too easy, the precursor alone first goes on depositing at 200 °C in rev-vdW-DF2. Only bare C atoms and chains become graphite, so any other fragments can jam the face, and delay that by over 100 K. At 350 °C in rev-vdW-DF2; 400 °C in r²SCAN+rVV10 the cycles don't settle, but swing, and their mean is given. Such swings need the model's uniform layer, and may not be real.", "rev-vdW-DF2": 25.0, "r²SCAN+rVV10": 0.0, "optB88-vdW": 25.0, "RPBE": 0.0}, {"member": "NH3 and then H2", "note": "With shared crowding, 0 K. The precursor's own deposition leaves 0 K of rev-vdW-DF2's window if its carbon can also become graphite with no barrier. At 400 °C rev-vdW-DF2 favours solid C after Ru(dmpd)2, by 1.10 eV an atom. The model keeps such atoms on top, for another dose to remove, so a real film may be less pure, or that solid. The precursor's carbon has no sink in the model's main runs, so any that stays shuts the face, and limits the growth by assumption. A lack of deposition by the precursor alone, or a window's upper end, is therefore no sign that it's stable. In the other limit, if its carbon can also become graphite with no barrier, which may be too easy, the precursor alone first goes on depositing at 200 °C in rev-vdW-DF2. Only bare C atoms and chains become graphite, so any other fragments can jam the face, and delay that by over 100 K.", "rev-vdW-DF2": 25.0, "r²SCAN+rVV10": 125.0, "optB88-vdW": 25.0, "RPBE": 0.0}, {"member": "O2", "note": "With shared crowding, 0 K. The precursor's own deposition leaves 0 K of rev-vdW-DF2's window if its carbon can also become graphite with no barrier. At 350 °C rev-vdW-DF2 favours solid C after Ru(dmpd)2, by 0.81 eV an atom; and RuO2 after O2, by 0.64 eV an atom. The model keeps such atoms on top, for another dose to remove, so a real film may be less pure, or that solid. The precursor's carbon has no sink in the model's main runs, so any that stays shuts the face, and limits the growth by assumption. A lack of deposition by the precursor alone, or a window's upper end, is therefore no sign that it's stable. In the other limit, if its carbon can also become graphite with no barrier, which may be too easy, the precursor alone first goes on depositing at 200 °C in rev-vdW-DF2. Only bare C atoms and chains become graphite, so any other fragments can jam the face, and delay that by over 100 K. RuO2 leaves as fast as its vapour pressure in the model allows at 500 °C in RPBE. That rate is an upper bound, and the pressure can be several powers of ten off, so any etching, onset or end of growth there is unsure. Up to 400 °C the film is etched as RuO4 in only some functionals (350 to 400 °C in RPBE), so that may be their error.", "rev-vdW-DF2": 150.0, "r²SCAN+rVV10": 100.0, "optB88-vdW": 125.0, "RPBE": 0.0}, {"member": "O2 and then CH3OH", "note": "With shared crowding, 0 K. The precursor's own deposition leaves 0 K of rev-vdW-DF2's window if its carbon can also become graphite with no barrier. At 325 °C rev-vdW-DF2 favours solid C after Ru(dmpd)2, by 1.10 eV an atom; and RuO2 after O2, by 0.66 eV an atom; and C after CH3OH, by 0.36 eV an atom. The model keeps such atoms on top, for another dose to remove, so a real film may be less pure, or that solid. The precursor's carbon has no sink in the model's main runs, so any that stays shuts the face, and limits the growth by assumption. A lack of deposition by the precursor alone, or a window's upper end, is therefore no sign that it's stable. In the other limit, if its carbon can also become graphite with no barrier, which may be too easy, the precursor alone first goes on depositing at 200 °C in rev-vdW-DF2. Only bare C atoms and chains become graphite, so any other fragments can jam the face, and delay that by over 100 K. RuO2 leaves as fast as its vapour pressure in the model allows at 500 °C in RPBE. That rate is an upper bound, and the pressure can be several powers of ten off, so any etching, onset or end of growth there is unsure. Up to 400 °C the film is etched as RuO4 in only some functionals (325 to 400 °C in RPBE), so that may be their error.", "rev-vdW-DF2": 200.0, "r²SCAN+rVV10": 175.0, "optB88-vdW": 175.0, "RPBE": 0.0}, {"member": "O2 and then H2", "note": "With shared crowding, 0 K. The precursor's own deposition leaves 0 K of rev-vdW-DF2's window if its carbon can also become graphite with no barrier. At 325 °C rev-vdW-DF2 favours solid C after Ru(dmpd)2, by 1.11 eV an atom; and RuO2 after O2, by 0.66 eV an atom. The model keeps such atoms on top, for another dose to remove, so a real film may be less pure, or that solid. The precursor's carbon has no sink in the model's main runs, so any that stays shuts the face, and limits the growth by assumption. A lack of deposition by the precursor alone, or a window's upper end, is therefore no sign that it's stable. In the other limit, if its carbon can also become graphite with no barrier, which may be too easy, the precursor alone first goes on depositing at 200 °C in rev-vdW-DF2. Only bare C atoms and chains become graphite, so any other fragments can jam the face, and delay that by over 100 K. RuO2 leaves as fast as its vapour pressure in the model allows at 500 °C in RPBE. That rate is an upper bound, and the pressure can be several powers of ten off, so any etching, onset or end of growth there is unsure. Up to 400 °C the film is etched as RuO4 in only some functionals (350 to 400 °C in RPBE), so that may be their error.", "rev-vdW-DF2": 200.0, "r²SCAN+rVV10": 175.0, "optB88-vdW": 200.0, "RPBE": 0.0}, {"member": "O2 and then NH3", "note": "With shared crowding, 0 K. The precursor's own deposition leaves 0 K of rev-vdW-DF2's window if its carbon can also become graphite with no barrier. At 325 °C rev-vdW-DF2 favours solid C after Ru(dmpd)2, by 0.84 eV an atom; and RuO2 after O2, by 0.66 eV an atom; and RuO2 after NH3, by 0.37 eV an atom. The model keeps such atoms on top, for another dose to remove, so a real film may be less pure, or that solid. The precursor's carbon has no sink in the model's main runs, so any that stays shuts the face, and limits the growth by assumption. A lack of deposition by the precursor alone, or a window's upper end, is therefore no sign that it's stable. In the other limit, if its carbon can also become graphite with no barrier, which may be too easy, the precursor alone first goes on depositing at 200 °C in rev-vdW-DF2. Only bare C atoms and chains become graphite, so any other fragments can jam the face, and delay that by over 100 K. RuO2 leaves as fast as its vapour pressure in the model allows at 500 °C in RPBE. That rate is an upper bound, and the pressure can be several powers of ten off, so any etching, onset or end of growth there is unsure. Up to 400 °C the film is etched as RuO4 in only some functionals (350 to 400 °C in RPBE), so that may be their error.", "rev-vdW-DF2": 175.0, "r²SCAN+rVV10": 100.0, "optB88-vdW": 125.0, "RPBE": 0.0}, {"member": "O3", "note": "With shared crowding, 0 K. The precursor's own deposition leaves 0 K of rev-vdW-DF2's window if its carbon can also become graphite with no barrier. At 350 °C rev-vdW-DF2 favours solid C after Ru(dmpd)2, by 0.81 eV an atom; and RuO2 after O3, by 0.77 eV an atom. The model keeps such atoms on top, for another dose to remove, so a real film may be less pure, or that solid. The precursor's carbon has no sink in the model's main runs, so any that stays shuts the face, and limits the growth by assumption. A lack of deposition by the precursor alone, or a window's upper end, is therefore no sign that it's stable. In the other limit, if its carbon can also become graphite with no barrier, which may be too easy, the precursor alone first goes on depositing at 200 °C in rev-vdW-DF2. Only bare C atoms and chains become graphite, so any other fragments can jam the face, and delay that by over 100 K. Up to 400 °C the film is etched as RuO4 in only some functionals (350 to 400 °C in RPBE), so that may be their error.", "rev-vdW-DF2": 150.0, "r²SCAN+rVV10": 100.0, "optB88-vdW": 125.0, "RPBE": 0.0}, {"member": "O3 and then H2", "note": "With shared crowding, 0 K. The precursor's own deposition leaves 0 K of rev-vdW-DF2's window if its carbon can also become graphite with no barrier. At 325 °C rev-vdW-DF2 favours solid C after Ru(dmpd)2, by 1.11 eV an atom; and RuO2 after O3, by 0.78 eV an atom. The model keeps such atoms on top, for another dose to remove, so a real film may be less pure, or that solid. The precursor's carbon has no sink in the model's main runs, so any that stays shuts the face, and limits the growth by assumption. A lack of deposition by the precursor alone, or a window's upper end, is therefore no sign that it's stable. In the other limit, if its carbon can also become graphite with no barrier, which may be too easy, the precursor alone first goes on depositing at 200 °C in rev-vdW-DF2. Only bare C atoms and chains become graphite, so any other fragments can jam the face, and delay that by over 100 K. Up to 400 °C the film is etched as RuO4 in only some functionals (350 to 400 °C in RPBE), so that may be their error.", "rev-vdW-DF2": 200.0, "r²SCAN+rVV10": 175.0, "optB88-vdW": 200.0, "RPBE": 0.0}, {"member": "chd", "note": "The precursor's carbon has no sink in the model's main runs, so any that stays shuts the face, and limits the growth by assumption. A lack of deposition by the precursor alone, or a window's upper end, is therefore no sign that it's stable. In the other limit, if its carbon can also become graphite with no barrier, which may be too easy, the precursor alone first goes on depositing at 200 °C in rev-vdW-DF2. Only bare C atoms and chains become graphite, so any other fragments can jam the face, and delay that by over 100 K.", "rev-vdW-DF2": 0.0, "r²SCAN+rVV10": 0.0, "optB88-vdW": 0.0, "RPBE": 0.0}], "agreement": {"margin": 25.0, "all methods but RPBE": {"on_each_member's_sign": {"agree": 9, "disagree": 0, "too_close_to_tell": 13}, "on_each_pair's_order": {"agree": 106, "disagree": 12, "too_close_to_tell": 113}}, "all methods": {"on_each_member's_sign": {"agree": 0, "disagree": 0, "too_close_to_tell": 22}, "on_each_pair's_order": {"agree": 0, "disagree": 12, "too_close_to_tell": 219}}, "r²SCAN+rVV10 against rev-vdW-DF2": {"on_each_member's_sign": {"agree": 9, "disagree": 0, "too_close_to_tell": 13}, "on_each_pair's_order": {"agree": 110, "disagree": 11, "too_close_to_tell": 110}, "mean_difference": 3.41, "mean_absolute_difference_as_percent_of_the_mean_size": 58.3, "mean_absolute_difference_in_changes_between_members_as_percent_of_their_mean_size": 69.5}, "optB88-vdW against rev-vdW-DF2": {"on_each_member's_sign": {"agree": 10, "disagree": 0, "too_close_to_tell": 12}, "on_each_pair's_order": {"agree": 141, "disagree": 0, "too_close_to_tell": 90}, "mean_difference": -3.41, "mean_absolute_difference_as_percent_of_the_mean_size": 11.7, "mean_absolute_difference_in_changes_between_members_as_percent_of_their_mean_size": 16.5}, "RPBE against rev-vdW-DF2": {"on_each_member's_sign": {"agree": 0, "disagree": 0, "too_close_to_tell": 22}, "on_each_pair's_order": {"agree": 0, "disagree": 0, "too_close_to_tell": 231}, "mean_difference": -68.2, "mean_absolute_difference_as_percent_of_the_mean_size": 100.0, "mean_absolute_difference_in_changes_between_members_as_percent_of_their_mean_size": 100.0}}}]}